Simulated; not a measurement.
{"formula": "Li2MnS2", "space_group": "Ibam", "property": "magnetic ground state among collinear orders", "method": {"name": "r²SCAN", "program": "dft", "known_error": "On insulators without a U in our tests, it told rightly whether a magnet has a net moment or is an antiferromagnet in 124 of 135, missed measured ordered moments by 0.4 μB on average, and gave an order to 9 of 22 that really have none. Its competing phases and elements may have used any of our builds. Put on one zero, their energies agreed within 0.13 meV per atom in nine of ten, but about one magnetic run in fifty ended in another state."}, "notes": ["The moments are spins alone, and a site's is that within a sphere whose radius is about 0.4 of its atom's shortest bond."], "caution": "Some of these results are doubtful; see the notes after them.", "structure": {"cell": {"a": 6.287, "b": 9.575, "c": 5.787}, "sites": [["Li", "8j", 0.1264, 0.3627, 0], ["Mn", "4a", 0, 0, 0.25], ["S", "8j", 0.2398, 0.1189, 0]], "relaxed_in": "r²SCAN", "starting_structure": "a guess, made by putting other elements into another crystal's structure, and relaxing or resizing it with learned potentials"}, "values": {"magnetic_order": "antiferromagnetic", "kind_of_order_is_decided_in_this_method": true, "net_moment_μB_per_formula_unit": 0.0, "site_moments_μB": {"Mn": [3.96, -3.96]}, "list_of_orders": [{"order": "the ground state's order (spins opposed in all of the Mn–Mn pairs at 2.89 Å and all at 5.73 Å)", "energy_meV_per_magnetic_atom": -331}, {"order": "spins opposed in all of the Mn–Mn pairs at 2.89 Å and half at 5.73 Å", "energy_meV_per_magnetic_atom": -329}, {"order": "spins opposed in all of the Mn–Mn pairs at 2.89 Å and none at 5.73 Å", "energy_meV_per_magnetic_atom": -326}, {"order": "spins opposed in half of the Mn–Mn pairs at 2.89 Å and half at 5.73 Å", "energy_meV_per_magnetic_atom": -172}, {"order": "parallel spins", "energy_meV_per_magnetic_atom": 0}]}, "ground_state": {"method": "r²SCAN", "program": "dft", "energy_above_hull_meV_per_atom": 65}, "notes_on_the_results": {"notes": ["By their coarse meshes of k-points, the list's energies can be several meV off.", "Spins are opposed in all of the Mn–Mn pairs at 2.89 Å. The spins form alternating (011) layers, 2.5 Å apart.", "This is the lowest state found from 15 collinear starts. The list's distances and energies, per Mn, are from rougher runs with fewer k-points, on one structure close to the final one. With the two compared states relaxed and with the full k-points, this state lies 224 meV per Mn below parallel spins. The list leaves out further states, from −19.0 up.", "Without a U, the gap in r²SCAN of a compound with moments on an open d shell can be several times too narrow."]}}